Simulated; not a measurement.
{"property": "segregation of a dopant, solute or vacancy to a planar fault", "host": "Mo", "host_structure": "bcc", "fault": "coherent twin boundary on (1 1 2)", "guest": "Ti on a site of Mo", "series": ["Guests on sites of Mo at the coherent twin boundary on (1 1 2) in bcc Mo"], "definition": "A segregation energy is that of the cell with the guest at a site, less that with it at the reference, 9.0 Å from the fault's middle. A negative one means that the fault binds the guest. The crystal is mirrored across the boundary.", "method": "r²SCAN, with plane waves and PAW, in a fixed periodic cell of 168 sites, in which the faults lie 18 Å apart and the guest 8.9 Å from its images. The learned potential PET-MAD, which knows no charge, relaxed 15 starts, with the guest or its neighbours pushed off each site. r²SCAN relaxed every atom, from each ideal site, keeping each start's symmetry, with each grain's centre held sideways, and also the joint centre of the two twin planes. The plane waves faded out smoothly about a cutoff of 450 eV, with Gaussian smearing of 0.2 eV, and energies are taken to zero width. It was relaxed on 4×4×1 k-points, and its energy is on 7×7×2. The DFT code's search for lower electronic states ran on each final structure, on the coarser mesh, and included magnetic ones. PBEsol and RPBE repeated the main sites as single points on r²SCAN's structures, at 330 and 330 eV. The structures were scaled by 0.993 for PBEsol and 1.008 for RPBE, which brings the pure host to that functional's own volume. There is no spin–orbit coupling, and no vibration or temperature. Neighbours are listed out to 3.33 Å, or to 1.22 times the nearest one's distance if that is more.", "known_errors": "These segregation energies haven't been checked against measurements. Wider or longer cells, or denser k-meshes, moved the energies of ten substitutional solutes in nonmagnetic elemental metals by 0.005 eV (5%) on average, and at most by 0.02. Larger cells weren't tried in compounds. A search with three times the starts and no symmetry changed one of 13 cases drawn at random, none of them an interstitial, by over 0.01 eV. That was Ni in TiN, by 0.06, which can leave its site in several directions. A metal's expansion is an estimate, corrected by the finer mesh's stress and a guessed stiffness, and can differ by 0.05 Å from its relaxed structure's.", "segregation_energy_on_the_site_nearest_the_fault's_middle_eV": {"r2SCAN": 0.097, "PBEsol": 0.13, "RPBE": 0.105}, "agreement": "The methods agree on the sign. They span 0.033, or 30% of their mean size.", "sites": [{"height_ang": 0.0, "segregation_energy_eV": {"r2SCAN": 0.097, "PBEsol": 0.13, "RPBE": 0.105}, "r2SCAN": {"without_the_guest": {"neighbours_ang": "2 Mo at 2.729, 2 Mo at 2.762, 4 Mo at 2.767, 4 Mo at 3.171, 2 Mo at 3.186", "bader_charge_e": 0.0}, "neighbours_ang": "1 Mo at 2.747, 1 Mo at 2.755, 2 Mo at 2.766, 4 Mo at 2.783, 4 Mo at 3.159, 2 Mo at 3.181", "move_off_the_site_ang": 0.01, "bader_charge_e": 1.21, "segregation_on_the_coarser_mesh_eV": 0.11}}, {"height_ang": -1.36, "segregation_energy_eV": {"r2SCAN": 0.185, "PBEsol": 0.209, "RPBE": 0.186}, "r2SCAN": {"without_the_guest": {"neighbours_ang": "1 Mo at 2.698, 3 Mo at 2.711, 2 Mo at 2.729, 2 Mo at 2.767, 1 Mo at 3.130, 2 Mo at 3.143, 2 Mo at 3.171", "bader_charge_e": -0.02}, "neighbours_ang": "2 Mo at 2.712, 2 Mo at 2.724, 1 Mo at 2.730, 1 Mo at 2.779, 2 Mo at 2.809, 1 Mo at 3.088, 2 Mo at 3.136, 2 Mo at 3.156", "move_off_the_site_ang": 0.05, "bader_charge_e": 1.17, "segregation_on_the_coarser_mesh_eV": 0.198}}, {"height_ang": -2.61, "segregation_energy_eV": {"r2SCAN": 0.128}, "r2SCAN": {"without_the_guest": {"neighbours_ang": "2 Mo at 2.711, 1 Mo at 2.719, 2 Mo at 2.729, 2 Mo at 2.734, 1 Mo at 2.762, 4 Mo at 3.143, 1 Mo at 3.150, 1 Mo at 3.186", "bader_charge_e": 0.01}, "neighbours_ang": "3 Mo at 2.728, 1 Mo at 2.734, 1 Mo at 2.745, 2 Mo at 2.757, 1 Mo at 2.783, 2 Mo at 3.125, 2 Mo at 3.138, 1 Mo at 3.148, 1 Mo at 3.163", "move_off_the_site_ang": 0.02, "bader_charge_e": 1.2, "segregation_on_the_coarser_mesh_eV": 0.137}}, {"height_ang": -7.75, "segregation_energy_eV": {"r2SCAN": 0.003}, "r2SCAN": {"without_the_guest": {"neighbours_ang": "7 Mo at 2.728, 1 Mo at 2.735, 6 Mo at 3.150", "bader_charge_e": 0.0}, "neighbours_ang": "3 Mo at 2.740, 5 Mo at 2.744, 4 Mo at 3.139, 2 Mo at 3.142", "move_off_the_site_ang": 0.0, "bader_charge_e": 1.2, "segregation_on_the_coarser_mesh_eV": 0.003}}, {"height_ang": -9.04, "role": "the reference", "stands_at_eV": 0.0, "r2SCAN": {"without_the_guest": {"neighbours_ang": "8 Mo at 2.728, 6 Mo at 3.150", "bader_charge_e": 0.0}, "neighbours_ang": "4 Mo at 2.740, 4 Mo at 2.744, 6 Mo at 3.140", "move_off_the_site_ang": 0.0, "bader_charge_e": 1.21}}], "relaxation_volume_at_the_reference_from_the_cell's_pressure_r2SCAN_ang3": -0.2, "clean_fault_r2SCAN": {"energy_mJ_per_m2": 637, "expansion_along_the_normal_ang": 0.07, "volume_for_each_site_ang3": 15.7}, "perfect_crystal_r2SCAN": {"space_group": "Im-3m (229)", "unstrained_cell_to_which_the_indices_refer": {"a_ang": 3.151, "b_ang": 3.151, "c_ang": 3.151, "alpha": 90.0, "beta": 90.0, "gamma": 90.0}, "bulk_modulus_at_fixed_shape_and_sites_GPa": 272}, "structures_r2SCAN": {"about": "The atoms are those nearest the guest, in Å from it, with z along the fault's normal.", "cell_ang": [[0.0, -8.912, 0.0], [8.186, 4.456, 0.0], [0.0, 0.0, 36.151]], "at_a_height_of_0.0_ang": ["Ti 0.000 0.000 0.000", "Mo -2.747 0.000 0.000", "Mo 2.755 0.000 0.000", "Mo -0.898 0.000 -2.617", "Mo -0.898 0.000 2.617", "Mo 0.937 -2.238 -1.363", "Mo 0.937 -2.238 1.363", "Mo 0.937 2.238 -1.363", "Mo 0.937 2.238 1.363", "Mo -1.794 2.221 -1.352", "Mo -1.794 2.221 1.352", "Mo -1.794 -2.221 -1.352", "Mo -1.794 -2.221 1.352", "Mo 1.824 0.000 -2.606", "Mo 1.824 0.000 2.606", "Mo 0.003 4.456 0.000", "Mo -3.632 0.000 -2.614", "Mo -3.632 0.000 2.614", "Mo 0.030 -2.232 -3.899", "Mo 0.030 -2.232 3.899", "Mo 0.030 2.232 -3.899", "Mo 0.030 2.232 3.899", "Mo 3.661 -2.225 -1.358", "Mo 3.661 -2.225 1.358", "Mo 3.661 2.225 -1.358", "Mo 3.661 2.225 1.358"], "at_the_reference": ["Ti 0.000 0.000 0.000", "Mo -0.912 0.000 -2.582", "Mo 0.912 0.000 2.582", "Mo 2.741 0.000 -0.002", "Mo -2.741 0.000 0.002", "Mo -0.915 2.242 1.291", "Mo 0.915 2.242 -1.291", "Mo -0.915 -2.242 1.291", "Mo 0.915 -2.242 -1.291", "Mo -1.812 0.000 2.563", "Mo 1.812 0.000 -2.563", "Mo -1.815 2.220 -1.281", "Mo 1.815 2.220 1.281", "Mo -1.815 -2.220 -1.281", "Mo 1.815 -2.220 1.281", "Mo -3.638 -2.228 1.287", "Mo 3.638 2.228 -1.287", "Mo 0.000 -4.456 0.000", "Mo -3.638 2.228 1.287", "Mo 3.638 -2.228 -1.287", "Mo 3.642 0.000 2.571", "Mo -3.642 0.000 -2.571", "Mo 0.004 2.231 3.861", "Mo -0.004 2.231 -3.861", "Mo 0.004 -2.231 3.861", "Mo -0.004 -2.231 -3.861"]}, "run_times": ["r²SCAN relaxation of the perfect crystal, in the DFT code (1 atoms): 13 s on 8 vCPUs (AMD EPYC).", "a search of a boundary's structures on the learned potential PET-MAD (28 atoms): 36 s on 16 vCPUs (Intel Xeon).", "r²SCAN relaxation of a fault, with single points of it and of the perfect crystal, in the DFT code, in which at least one calculation stopped for want of memory (28 atoms): 1,728 s on 16 vCPUs (AMD EPYC).", "a search of a guest's sites and forms on the learned potential PET-MAD (168 atoms): 80 s on 16 vCPUs (AMD EPYC).", "r²SCAN runs of the wide cell without a guest, in the DFT code, 2 runs (168 atoms): 188 to 1,948 s each on 16 vCPUs (AMD EPYC).", "r²SCAN relaxation and single point of a guest at one site, in the DFT code, 5 runs (168 atoms): 1,916 to 2,834 s each on 32 vCPUs (AMD EPYC).", "PBEsol search for the perfect crystal's volume, in the DFT code (1 atoms): 5 s on 8 vCPUs (AMD EPYC).", "PBEsol single points on r²SCAN's structures, in the DFT code, 3 runs (168 atoms): 1,225 to 1,588 s each on 16 vCPUs (AMD EPYC).", "RPBE search for the perfect crystal's volume, in the DFT code (1 atoms): 6 s on 8 vCPUs (AMD EPYC).", "RPBE single points on r²SCAN's structures, in the DFT code, 3 runs (168 atoms): 1,424 to 1,824 s each on 16 vCPUs (AMD EPYC)."]}